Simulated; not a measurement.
{"material": "P4₁2₁2 Ti₅Si₄(001) on I4/mmm Rb₂HgO₂(001)", "family": "metals on semiconductors and insulators", "design": {"substrate": "Rb2HgO2", "film": "Ti5Si4", "fit": 1}, "method": "One abrupt interface between two stoichiometric slabs in vacuum, at 0 K, with the film strained to the substrate. Indices are on the axes of each space group's standard setting. Each crystal was relaxed beforehand in r²SCAN+rVV10 in VASP. The learned potential PET-MAD ranked its faces and endings, and with D3 chose the arrangement, and but for magnetic metals and some other magnets set the film's thinning and inner displacements and each slab's far face, which DFT holds as they are. r²SCAN+rVV10 in our DFT code (PAW, 480 eV, dipole correction) relaxed up to 6 Å on each side of the interface, and the same atoms of each slab alone, for up to three pairs of endings. The values are those of the pair with the highest work of separation less the cost of its two cuts, which is the potential's less what the bare slabs gain in DFT. Band edges are those of the unstrained bulk crystals in HSE06, plus any spin–orbit shift from r²SCAN in VASP, lined up by the atoms' potentials in each slab's middle, and followed to the interface along any field there.", "check_against_measurements": {"summary": "The barriers were compared with published measurements on 249 pairs, whatever face was measured and with a pair's two barriers related by its measured gap, and were 0.45 eV off for electrons and 0.53 for holes (root mean square), with the largest misses on wide gaps. Their differences between two substrates under one metal beat predicting none, though for electrons only narrowly without the gaps of over 5 eV, but those between two metals on one substrate didn't: they were 0.44 eV off against 0.38, though 70% of those measured at 0.2 eV or more had the right sign. The works were compared with those of 62 pairs, mostly from liquid drops on ceramics or glass and then raised by 28% (the median by which the solid metals' calculated surface energies exceed their liquids' measured surface tensions), and were 0.76 J/m² too high on average, most of all on nitrides, SiC and diamond, and their differences were worse than predicting none (1.04 against 0.54 J/m²). The dipole is unchecked. Where two metals' barriers were calculated to differ by 0.65 eV or more, the measured difference was typically a third of that, so a ranking of metals is the calculation's, and may not hold in real contacts. The 25 electron barriers that were calculated at 0.6 eV or less, with 1.5 eV or more for holes, were 0.5 eV too low on average. About a fifth of the library was added after this comparison: most of its magnets, ordered alloys and semimetals, every crystal of over 24 atoms, and those with Pr, Nd or a noble gas. Eleven electron barriers with those metals, seven of them Cr's, were then 0.77 eV off, or 0.43 without Cr on BN, which was 2.2 eV too low. Three more were stopped unfinished.", "properties": {"electron barrier": {"bar": "missed, with an error in a change of substrate of 0.63 eV, against a bar of 0.40 and 1.31 for predicting no change", "least_change_taken_as_resolved": "0.65 eV"}, "hole barrier": {"bar": "missed, with an error in a change of substrate of 0.80 eV, against a bar of 0.40 and 1.71 for predicting no change", "least_change_taken_as_resolved": "0.8 eV"}}, "failed": {"a barrier's change between two metals on one substrate": "an error of 0.44 eV, against a bar of 0.40 and 0.38 for predicting no change", "work of separation": "an error in a change of 1.04 J/m², against a bar of 0.45 and 0.54 for predicting no change"}}, "known_limit": "Against measurements of liquid metals on crystals with a gap, this method's works of separation did worse than predicting no change. They are those of ideal, clean faces, and can be many times the measured ones, above all on diamond, SiC and nitrides. Our DFT code often warns that a k-mesh, which is shifted off Γ, lacks the crystal's symmetry. For 107 bulk crystals with that warning, the HSE06 gaps were within 0.1 eV of VASP's. Its effect on the slabs is untested.", "warnings": ["Only those faces of Ti₅Si₄ that have small cells were tried, so it may have one of lower energy.", "Nothing tests how far the two crystals would react in time, or whether this interface could be grown. Other faces, endings or oxygen contents can give very different values."], "caution": "Some of these results are doubtful; see the notes after them.", "substrate": {"formula": "Rb2HgO2", "space_group": "I4/mmm", "lattice_lengths_A": [4.087, 4.087, 14.263], "face": "(001)", "cells_in_the_ending": 1, "outer_planes_before_relaxing": "Rb, O at 0.4 Å, Hg at 2.4 Å", "on_the_relaxed_bare_face": "each element's outermost atom lies at a depth of 0.0 Å for Rb, 0.4 Å for O and 2.4 Å for Hg", "hse06_gap_eV": 3.39, "r2scan_rvv10_gap_without_spin_orbit_coupling_eV": 2.46, "spin_orbit_coupling_included": true, "bare_ionisation_energy_eV": 3.67, "bare_electron_affinity_eV": 0.28}, "film": {"formula": "Ti5Si4", "space_group": "P4_12_12", "lattice_lengths_A": [6.679, 6.679, 12.144], "face": "(001)", "cells_in_the_ending": 1, "outer_planes_before_relaxing": "Ti, Ti at 0.4 Å, Si₂ at 0.9 Å, Ti₂ at 1.5 Å", "on_the_relaxed_bare_face": "each element's outermost atom lies at a depth of 0.0 Å for Ti and 0.4 Å for Si", "note": "The lattice lengths are the unstrained crystal's, and the bare levels the strained film's.", "bare_work_function_eV": 3.51}, "fit": "2 cells of Ti₅Si₄(001) on 5 of Rb₂HgO₂(001), with [1-10] along [2-10], in 83.5 Å² and 147 atoms; the film is strained by −3.2% and −3.2% in the plane and +1.7% along its normal", "values": {"electron_barrier_eV": 0.52, "hole_barrier_eV": 2.87, "work_of_separation_J_per_m2": 2.25, "shortest_distance_across_A": 1.75, "interface_dipole_eV": 2.71}, "standard_errors": {}, "definitions": {"electron_barrier_eV": "The substrate's conduction edge less the Fermi level.", "hole_barrier_eV": "The Fermi level less the substrate's valence edge.", "work_of_separation_J_per_m2": "The energy to part the interface into two relaxed slabs, with the film still strained.", "shortest_distance_across_A": "The shortest distance between an atom of the substrate and one of the film.", "interface_dipole_eV": "How far joining raises the film's levels against the substrate's, from where a common vacuum level puts them."}, "search": ["the learned potential PET-MAD, with D3's dispersion, relaxed 48 placings of 3 pairs of endings, and has a work of separation of 2.43 J/m² for this one", "Rb₂HgO₂ ends, before relaxing and in one cell of its face, in Rb, O at 0.4 Å, Hg at 2.4 Å", "Ti₅Si₄ ends, before relaxing and in one cell of its face, in Ti, Ti at 0.4 Å, Si₂ at 0.9 Å, Ti₂ at 1.5 Å", "Ti₅Si₄ is chiral, and the search may have laid it in either hand"], "other_endings": [], "bonding": "shortest distance across 1.75 Å (Ti–O, the film's atom first); contacts within 1.17 times their covalent radii and 0.7 Å of both atoms' shortest: Ti–O 7.2 per nm² at 1.75–1.88 Å, Si–Rb 7.2 per nm² at 3.27–3.78 Å, Ti–Rb 3.6 per nm² at 3.73–3.83 Å", "structure": {"cell_A": [[4.087, 8.174, 0.0], [-8.174, 4.087, 0.0], [0.0, 0.0, 48.0]], "symbols": "Rb O Hg O Rb Rb O Hg O Rb Rb O Hg O Rb Rb O Hg O Rb Rb O Hg O Rb Rb O Hg O Rb Rb O Hg O Rb Rb O Hg O Rb Rb O Hg O Rb Rb O Hg O Rb Rb O Hg O Rb Rb O Hg O Rb Rb O Hg O Rb Rb O Hg O Rb Rb O Hg O Rb Ti Si Si Ti Ti Si Si Ti Ti Ti Si Si Ti Ti Si Si Ti Ti Ti Si Si Ti Ti Si Si Ti Ti Ti Si Si Ti Ti Si Si Ti Ti Ti Si Si Ti Ti Si Si Ti Ti Ti Si Si Ti Ti Si Si Ti Ti Ti Si Si Ti Ti Si Si Ti Ti Ti Si Si Ti Ti Si Si Ti Ti", "substrate_atoms": 75, "positions_from_the_learned_potential_A": [[-2.04, 6.14, 7.38], [-4.08, 4.1, 7.88], [-4.08, 4.09, 9.85], [-0.0, 8.17, 11.82], [-2.04, 6.13, 12.22], [-4.09, 4.09, 14.58], [-2.04, 6.13, 14.98], [-2.04, 6.13, 16.97], [-2.04, 6.13, 18.95], [-4.09, 4.09, 19.35], [-2.04, 6.13, 21.71], [-4.11, 4.06, 21.97], [-3.78, 4.13, 23.9], [-0.79, 9.09, 26.8], [-0.76, 5.34, 25.71], [-2.04, 10.23, 7.38], [-4.08, 8.19, 7.88], [-4.08, 8.18, 9.85], [-4.09, 4.09, 11.82], [-2.04, 10.22, 12.22], [-4.09, 8.17, 14.58], [-2.04, 10.22, 14.98], [-2.04, 10.22, 16.97], [-2.04, 10.22, 18.95], [-4.09, 8.17, 19.35], [-2.04, 10.22, 21.71], [-4.1, 8.05, 22.43], [-4.03, 9.37, 24.06], [-3.36, 4.31, 25.82], [-5.93, 3.55, 26.61], [-6.12, 6.14, 7.38], [-8.17, 4.1, 7.88], [-8.17, 4.09, 9.85], [-4.09, 8.17, 11.82], [-6.13, 6.13, 12.22], [0.0, 0.0, 14.58], [-6.13, 6.13, 14.98], [-6.13, 6.13, 16.97], [-6.13, 6.13, 18.95], [0.0, 0.0, 19.35], [-6.13, 6.13, 21.71], [3.98, 8.04, 21.99], [-4.13, 12.13, 24.17], [-1.95, 6.81, 27.89], [-4.29, 6.8, 26.21], [2.05, 6.14, 7.38], [0.01, 4.1, 7.88], [0.0, 4.09, 9.85], [4.09, 8.17, 11.82], [2.04, 6.13, 12.22], [0.0, 4.09, 14.58], [2.04, 6.13, 14.98], [2.04, 6.13, 16.97], [2.04, 6.13, 18.95], [0.0, 4.09, 19.35], [2.04, 6.13, 21.71], [-0.15, 4.25, 23.02], [0.12, 2.54, 24.16], [0.18, 0.79, 27.97], [2.42, 5.78, 27.38], [-2.04, 2.05, 7.38], [0.01, 8.19, 7.88], [0.0, 8.18, 9.85], [-0.0, 4.09, 11.82], [-2.04, 2.04, 12.22], [0.0, 8.17, 14.58], [-2.04, 2.04, 14.98], [-2.04, 2.04, 16.97], [-2.04, 2.04, 18.95], [0.0, 8.17, 19.35], [-2.04, 2.04, 21.71], [-0.17, 8.38, 22.93], [-0.58, 8.73, 24.78], [1.04, 3.43, 27.13], [-2.1, 2.04, 26.63], [2.27, 5.06, 40.52], [-0.0, 6.23, 40.62], [-1.59, 1.9, 40.25], [-0.75, 4.08, 39.71], [1.24, 8.1, 39.65], [3.13, 6.77, 38.96], [-0.62, 9.51, 38.9], [-1.79, 7.12, 38.65], [0.88, 5.78, 38.13], [-4.65, 8.54, 37.67], [-3.39, 10.99, 37.34], [0.28, 8.14, 37.23], [2.49, 7.46, 36.59], [0.44, 3.42, 36.55], [-0.91, 1.53, 35.98], [1.91, 5.25, 35.82], [-0.52, 6.47, 35.45], [-3.91, 9.91, 35.05], [0.89, 9.29, 34.64], [3.33, 8.06, 34.26], [0.51, 4.38, 34.12], [-0.18, 2.17, 33.56], [1.9, 6.27, 33.49], [0.02, 7.63, 32.89], [-4.45, 8.87, 32.75], [-3.23, 11.32, 32.4], [2.26, 8.57, 31.96], [-0.4, 9.9, 31.55], [-1.61, 7.54, 31.16], [2.87, 6.21, 31.1], [0.62, 6.79, 30.52], [-1.48, 2.68, 30.41], [-0.16, 4.61, 29.81], [1.2, 8.97, 29.57], [3.81, 8.05, 29.49], [-1.14, 8.41, 28.47], [-3.86, 3.02, 40.52], [-6.13, 4.19, 40.62], [-3.64, 8.03, 40.25], [-2.79, 10.21, 39.71], [-4.89, 6.06, 39.65], [-3.0, 4.72, 38.96], [1.42, 3.38, 38.9], [0.25, 0.99, 38.65], [-5.25, 3.74, 38.13], [-2.6, 2.41, 37.67], [-1.34, 4.86, 37.34], [-5.85, 6.09, 37.23], [-3.64, 5.42, 36.59], [-1.6, 9.55, 36.55], [-2.95, 7.66, 35.98], [-4.22, 3.2, 35.82], [-6.65, 4.43, 35.45], [-1.86, 3.78, 35.05], [-5.24, 7.25, 34.64], [-2.8, 6.02, 34.26], [-1.54, 10.51, 34.12], [-2.23, 8.29, 33.54], [-4.23, 4.23, 33.5], [-6.1, 5.59, 32.89], [-2.41, 2.73, 32.76], [-1.2, 5.2, 32.41], [-3.87, 6.53, 31.95], [1.63, 3.79, 31.53], [0.44, 1.43, 31.21], [-3.27, 4.16, 31.12], [-5.5, 4.74, 30.5], [-3.52, 8.8, 30.37], [-2.15, 10.7, 29.77], [-4.93, 6.94, 29.55], [-2.36, 5.93, 29.45], [0.87, 2.47, 28.56]], "relaxed_positions_A": [[-2.04, 6.14, 7.38], [-4.08, 4.1, 7.88], [-4.08, 4.09, 9.85], [0.0, 8.17, 11.82], [-2.04, 6.13, 12.22], [-4.09, 4.09, 14.58], [-2.04, 6.13, 14.98], [-2.04, 6.13, 16.97], [-2.04, 6.13, 18.95], [-4.09, 4.09, 19.35], [-2.04, 6.13, 21.71], [-4.12, 4.05, 21.93], [-3.75, 4.15, 23.85], [-0.71, 9.07, 26.69], [-0.72, 5.33, 25.78], [-2.04, 10.23, 7.38], [-4.08, 8.19, 7.88], [-4.08, 8.18, 9.85], [-4.09, 4.09, 11.82], [-2.04, 10.22, 12.22], [-4.09, 8.17, 14.58], [-2.04, 10.22, 14.98], [-2.04, 10.22, 16.97], [-2.04, 10.22, 18.95], [-4.09, 8.17, 19.35], [-2.04, 10.22, 21.71], [-4.1, 8.06, 22.31], [-4.06, 9.33, 23.99], [-3.31, 4.35, 25.75], [-5.87, 3.55, 26.59], [-6.12, 6.14, 7.38], [-8.17, 4.1, 7.88], [-8.17, 4.09, 9.85], [-4.09, 8.17, 11.82], [-6.13, 6.13, 12.22], [0.0, 0.0, 14.58], [-6.13, 6.13, 14.98], [-6.13, 6.13, 16.97], [-6.13, 6.13, 18.95], [0.0, 0.0, 19.35], [-6.13, 6.13, 21.71], [4.01, 8.06, 21.97], [-4.19, 12.11, 24.15], [-1.92, 6.85, 27.86], [-4.26, 6.83, 26.22], [2.05, 6.14, 7.38], [0.01, 4.1, 7.88], [0.0, 4.09, 9.85], [4.09, 8.17, 11.82], [2.04, 6.13, 12.22], [0.0, 4.09, 14.58], [2.04, 6.13, 14.98], [2.04, 6.13, 16.97], [2.04, 6.13, 18.95], [0.0, 4.09, 19.35], [2.04, 6.13, 21.71], [-0.18, 4.19, 22.9], [0.08, 2.54, 24.14], [0.23, 0.79, 27.94], [2.43, 5.76, 27.41], [-2.04, 2.05, 7.38], [0.01, 8.19, 7.88], [0.0, 8.18, 9.85], [0.0, 4.09, 11.82], [-2.04, 2.04, 12.22], [0.0, 8.17, 14.58], [-2.04, 2.04, 14.98], [-2.04, 2.04, 16.97], [-2.04, 2.04, 18.95], [0.0, 8.17, 19.35], [-2.04, 2.04, 21.71], [-0.12, 8.34, 22.8], [-0.48, 8.7, 24.68], [1.08, 3.38, 26.98], [-2.11, 2.08, 26.67], [2.24, 5.06, 40.54], [-0.03, 6.22, 40.64], [-1.62, 1.89, 40.28], [-0.78, 4.08, 39.74], [1.21, 8.1, 39.68], [3.1, 6.76, 38.98], [-0.65, 9.51, 38.92], [-1.82, 7.11, 38.67], [0.85, 5.78, 38.16], [-4.68, 8.54, 37.7], [-3.42, 10.99, 37.36], [0.25, 8.13, 37.25], [2.46, 7.46, 36.61], [0.41, 3.41, 36.57], [-0.94, 1.53, 36.0], [1.88, 5.24, 35.84], [-0.55, 6.47, 35.48], [-3.94, 9.9, 35.08], [0.86, 9.28, 34.67], [3.3, 8.07, 34.29], [0.48, 4.38, 34.14], [-0.2, 2.16, 33.57], [1.88, 6.27, 33.5], [0.0, 7.63, 32.89], [-4.47, 8.87, 32.77], [-3.25, 11.34, 32.42], [2.25, 8.57, 31.98], [-0.42, 9.91, 31.54], [-1.61, 7.55, 31.18], [2.88, 6.23, 31.14], [0.61, 6.74, 30.52], [-1.51, 2.65, 30.39], [-0.16, 4.56, 29.77], [1.21, 8.92, 29.56], [3.82, 8.08, 29.49], [-1.1, 8.42, 28.4], [-3.89, 3.01, 40.54], [-6.16, 4.18, 40.64], [-3.67, 8.02, 40.28], [-2.82, 10.21, 39.74], [-4.92, 6.06, 39.68], [-3.03, 4.72, 38.98], [1.39, 3.38, 38.92], [0.22, 0.98, 38.67], [-5.28, 3.73, 38.16], [-2.63, 2.4, 37.7], [-1.37, 4.86, 37.36], [-5.88, 6.09, 37.25], [-3.67, 5.41, 36.61], [-1.63, 9.54, 36.57], [-2.98, 7.66, 36.0], [-4.25, 3.2, 35.84], [-6.68, 4.42, 35.48], [-1.89, 3.77, 35.08], [-5.27, 7.24, 34.67], [-2.83, 6.03, 34.28], [-1.56, 10.5, 34.14], [-2.25, 8.29, 33.55], [-4.25, 4.22, 33.51], [-6.12, 5.59, 32.89], [-2.43, 2.73, 32.78], [-1.21, 5.21, 32.42], [-3.88, 6.53, 31.96], [1.62, 3.79, 31.55], [0.43, 1.43, 31.22], [-3.26, 4.18, 31.15], [-5.51, 4.71, 30.48], [-3.54, 8.8, 30.37], [-2.16, 10.66, 29.72], [-4.93, 6.93, 29.53], [-2.34, 5.96, 29.45], [0.9, 2.46, 28.46]], "largest_force_eV_per_A": 0.029}, "notes_on_the_results": {"warnings": ["The joined cell has rearranged, moving an atom of O in Rb₂HgO₂ by 3.1 Å, and another search could end elsewhere.", "The crystals have begun to react or mix, and the values include that. These atoms have lost at least half of their shortest bonds to their own crystal, and are bonded to the other: 3 O of Rb₂HgO₂ (from Hg to Ti) and 1 Rb of Rb₂HgO₂ (from O to Ti)."]}, "run_times": ["structure search with the learned potential PET-MAD and D3 (147 atoms): 322 s on 16 vCPUs (Intel Xeon).", "r²SCAN+rVV10 potentials and edges of a bulk crystal in our DFT code (5 atoms): 5 s on 16 vCPUs (AMD EPYC).", "HSE06 band edges of a bulk crystal in our DFT code (5 atoms): 8 s on 16 vCPUs (AMD EPYC).", "r²SCAN+rVV10 relaxation of a slab in our DFT code (147 atoms): 2,306 s on 16 vCPUs (Intel Xeon).", "r²SCAN+rVV10 single point of a slab in our DFT code, 3 runs (72 to 147 atoms): 81 to 322 s each on 16 vCPUs (AMD EPYC, Intel Xeon).", "r²SCAN+rVV10 relaxation of a slab in our DFT code, 2 runs (72 to 75 atoms): 64 to 93 s each on 16 vCPUs (AMD EPYC)."]}